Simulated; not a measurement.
{"formula": "Na3Gd2(BO3)3", "space_group": "Amm2", "property": "refractive index and optical absorption", "method": {"name": "r²SCAN by independent particles, moved to HSE06's gap, without excitons, local fields, phonons or spin–orbit coupling", "program": "dft", "known_error": "We have no test on magnets, and in our tests on 54 other crystals with direct gaps over 1.2 eV, it missed the refractive index measured below the gap by 3% on average."}, "notes": ["In a magnet one shift for all transitions is crude, and those within an ion's own shell, which colour many such crystals, are missing. r²SCAN misplaces the f levels of Gd, so the transitions from or to them are unreliable.", "The remaining notes are on the crystal's structure and ground state.", "The gap in r²SCAN is typically 20 to 30% too narrow, by our tests.", "r²SCAN can choose the wrong magnetic order, or give one to a crystal that really has none."], "values": {"refractive_index_at_long_wavelengths": 1.73, "electronic_permittivity": 2.99, "refractive_index_at_589_nm": 1.75, "refractive_index_at_589_nm_by_polarisation": {"along a": 1.75, "along b": 1.76, "along c": 1.74}, "birefringence_at_long_wavelengths": 0.017, "birefringence_at_589_nm": 0.018, "abbe_number": 54, "onset_of_direct_absorption_at_1_per_μm_eV": 5.82, "onset_above_band_gap_eV": 0.28, "onset_of_direct_absorption_at_10_per_μm_eV": 6.66, "direct_absorption_at_589_nm_per_μm": 0, "efficiency_of_an_ideal_solar_cell_0.5_μm_thick_by_direct_absorption_percent": 0.0}, "structure": {"cell": {"a": 5.076, "b": 11.06, "c": 6.892}, "sites": [["Na", "2a", 0, 0, 0], ["Na", "2a", 0, 0, 0.4402], ["Na", "2b", 0.5, 0, 0.689], ["Gd", "4e", 0.5, 0.2107, 0.3239], ["B", "2b", 0.5, 0, 0.1021], ["B", "4d", 0, 0.2213, 0.6473], ["O", "2b", 0.5, 0, 0.3035], ["O", "4d", 0, 0.1651, 0.2263], ["O", "4e", 0.5, 0.1077, 1.0055], ["O", "8f", 0.2365, 0.163, 0.6152]], "relaxed_in": "r²SCAN", "starting_structure": "a guess, made by putting other elements into another crystal's structure, and relaxing or resizing it with learned potentials"}, "ground_state": {"method": "r²SCAN", "program": "dft", "energy_above_hull_meV_per_atom": 3, "magnetic_order": "antiferromagnetic"}, "notes_on_the_results": {"notes": ["Every transition is moved up by 1.13 eV, which makes the least direct gap 5.54 eV, as in HSE06. That is also its band gap.", "The transition across r²SCAN's least direct gap, at Γ, is weak: its Kane energy 2|p|²/m is 0.03 eV, as a mean over polarisations (0.10 along a, 0.00 along b and 0.00 along c). The first transition at that point whose mean Kane energy is 1 eV or more lies 1.72 eV higher.", "Some polarisation reaches 1 per μm at 5.76 eV, and at 5.93 eV all of them do, a spread of 0.17 eV. By axis, it is first reached at 5.76 eV along a, 5.93 eV along b and 5.88 eV along c.", "Up to 13 eV, the mean ε₂, smoothed by 0.1 eV, has a peak of 4.6 at 10.3 eV.", "The onsets share the error of HSE06's gap. In our tests on crystals other than halides to which it gave 4 to 6 eV, HSE06 missed 14 measured band gaps by 0.4 eV on average, nearly always too narrow, and 28 edges of absorption by as much, either way."]}, "run_times": {"this_property": ["HSE06 single point with band energies (17 atoms, 36 k-points, bands at 4 k-points, spin-polarised): 22 s on 16 vCPUs (AMD EPYC).", "r²SCAN single point with independent-particle optics (17 atoms, 192 k-points, 48-point k-mesh for the optics, 133 bands, k·p interpolation between the k-points, spin-polarised): 86 s on 16 vCPUs (Intel Xeon).", "r²SCAN single point with independent-particle optics (17 atoms, 192 k-points, 1 k-point for the optics, 52 empty bands, spin-polarised): 52 s on 16 vCPUs (AMD EPYC).", "Together these used 43 vCPU-minutes."]}}